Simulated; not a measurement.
{"formula": "Mn2BiTe", "space_group": "P-6m2", "property": "orbital make-up of the electronic states", "method": {"name": "r²SCAN, with Löwdin's projections of the states", "program": "our DFT code", "known_error": "In our tests on 61 crystals, our DFT code and VASP agreed within 0.05 eV on a centre and 1 point on a share nine times in ten, but another choice of orbitals often changes a share by 10 to 60% of itself, and typically moves a centre by 0.1 eV, or by 0.3 for an early metal's d and 0.7 for a metal's p."}, "notes": ["Our DFT code projects the states on free atoms' orbitals, made orthogonal by Löwdin's method, and our own script averages over energy, so counts and shares are approximate.", "A shell's centre is the mean energy of the middle 80% of its filled states, over all its element's atoms, and its marks are the means around their 10% and 90% points. Its count includes its share of the bonds, so a formally empty shell has one too.", "Energies are from the Fermi level, and states are counted down to −12 eV, or −17 for Bi 6s, Bi 6p, Te 5s and Te 5p. A shell may have gaps between its marks, so its centre is a mean and needn't be a level. Weight in a distant band can pull a mark far out, and the centre too.", "Densities of states are of both spins, and are converged to about 5%, except beside narrow peaks and in dips. Those at the Fermi level are averaged over about 0.1 eV, so beside a steep edge they take in its tail.", "The rest of the states lies in shells that aren't named, such as most elements' outer s, or in no orbital, as between the atoms. Most metals' empty p shells aren't projected on, so their neighbours' counts and shares take in part of that weight.", "These states are calculated without spin–orbit coupling, which would split Bi 6p and Te 5p.", "The remaining notes are on the crystal's structure and ground state.", "r²SCAN can give a metal moments that are too large, or that the real one lacks, and can choose the wrong order.", "r²SCAN's large moments on Mn made several metals' volumes over 5% too large in our tests."], "structure": {"cell": {"a": 4.073, "c": 6.833}, "sites": [["Mn", "2g", 0, 0, 0.2576], ["Bi", "1c", "1/3", "2/3", 0], ["Te", "1f", "2/3", "1/3", 0.5]], "relaxed_in": "r²SCAN", "starting_structure": "a guess, made by putting other elements into a known structure and scaling its cell"}, "values": {"filled_shells": {"Mn 3d": {"electrons_per_atom": 5.5, "centre_eV": -3.58, "lower_mark_eV": -4.6, "upper_mark_eV": -1.8}, "Bi 6s": {"electrons_per_atom": 1.9, "centre_eV": -10.99, "lower_mark_eV": -11.7, "upper_mark_eV": -7.7}, "Bi 6p": {"electrons_per_atom": 3.9, "centre_eV": -2.57, "lower_mark_eV": -5.0, "upper_mark_eV": -0.5}, "Te 5s": {"electrons_per_atom": 1.9, "centre_eV": -11.87, "lower_mark_eV": -12.5, "upper_mark_eV": -8.8}, "Te 5p": {"electrons_per_atom": 4.9, "centre_eV": -3.5, "lower_mark_eV": -5.5, "upper_mark_eV": -1.3}}, "states_at_the_fermi_level_per_eV_per_atom": 0.26, "mean_states_per_eV_per_atom_in_ranges_from_the_fermi_level": {"−1.5 to 0 eV": 0.44, "−0.3 to 0 eV": 0.3, "0 to 0.3 eV": 0.21, "0 to 1.5 eV": 0.5}, "shares_at_the_fermi_level_percent": {"Bi 6p": 51, "Mn 3d": 23, "Te 5p": 17, "Te 5s": 1, "Bi 6s": 1, "the rest": 7}, "states_at_the_fermi_level_per_eV_per_atom_of_its_element": {"Mn 3d": 0.12, "Bi 6s": 0.008, "Bi 6p": 0.52, "Te 5s": 0.014, "Te 5p": 0.18}}, "ground_state": {"method": "r²SCAN", "program": "our DFT code", "energy_above_hull_meV_per_atom": 99, "magnetic_order": "antiferromagnetic"}, "notes_on_the_results": {"notes": ["Within 1.5 eV of the Fermi level the density of states, per eV and atom and averaged over about 0.1 eV, is highest (1.46) at +1.25 eV. It stays above half of that from +1.07 to +1.38 eV. Within 1.5 eV of the Fermi level it is lowest (0.17) at +0.35 eV."]}, "run_times": {"this_property": ["Our DFT code, r²SCAN single point with density of states (8 atoms, 300 k-points, 1,805-point k-mesh for the density of states, spin-polarised): 24 s on 16 vCPUs (AMD EPYC)."]}}